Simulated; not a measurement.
{"formula": "Mg5AgIn4", "space_group": "P4/mmm", "property": "orbital make-up of the electronic states", "method": {"name": "r²SCAN, with Löwdin's projections of the states", "program": "our DFT code", "known_error": "In our tests on 61 crystals, our DFT code and VASP agreed within 0.05 eV on a centre and 1 point on a share nine times in ten, but another choice of orbitals often changes a share by 10 to 60% of itself, and typically moves a centre by 0.1 eV, or by 0.3 for an early metal's d and 0.7 for a metal's p."}, "notes": ["Our DFT code projects the states on free atoms' orbitals, made orthogonal by Löwdin's method, and our own script averages over energy, so counts and shares are approximate.", "A shell's centre is the mean energy of the middle 80% of its filled states, over all its element's atoms, and its marks are the means around their 10% and 90% points. Its count includes its share of the bonds, so a formally empty shell has one too.", "Energies are from the Fermi level, and states are counted down to −12 eV, or −17 for In 5s and In 5p. A shell may have gaps between its marks, so its centre is a mean and needn't be a level. Weight in a distant band can pull a mark far out, and the centre too.", "Densities of states are of both spins, and are converged to about 5%, except beside narrow peaks and in dips. Those at the Fermi level are averaged over about 0.1 eV, so beside a steep edge they take in its tail.", "The rest of the states lies in shells that aren't named, such as most elements' outer s, or in no orbital, as between the atoms. Most metals' empty p shells aren't projected on, so their neighbours' counts and shares take in part of that weight.", "These states are calculated without spin–orbit coupling, which would split In 5p."], "caution": "The crystal's structure or ground state is in some doubt; see the notes after the results.", "values": {"filled_shells": {"Ag 4d": {"electrons_per_atom": 9.9, "centre_eV": -5.53, "lower_mark_eV": -6.1, "upper_mark_eV": -4.8}, "In 5s": {"electrons_per_atom": 1.4, "centre_eV": -5.42, "lower_mark_eV": -8.4, "upper_mark_eV": -1.4}, "In 5p": {"electrons_per_atom": 2.8, "centre_eV": -3.01, "lower_mark_eV": -6.8, "upper_mark_eV": -0.6}}, "states_at_the_fermi_level_per_eV_per_atom": 0.38, "mean_states_per_eV_per_atom_in_ranges_from_the_fermi_level": {"−1.5 to 0 eV": 0.35, "−0.3 to 0 eV": 0.37, "0 to 0.3 eV": 0.37, "0 to 1.5 eV": 0.37}, "shares_at_the_fermi_level_percent": {"In 5p": 48, "In 5s": 13, "Ag 4d": 1, "the rest": 39}, "states_at_the_fermi_level_per_eV_per_atom_of_its_element": {"Ag 4d": 0.028, "In 5s": 0.12, "In 5p": 0.45}}, "structure": {"cell": {"a": 3.231, "c": 20.891}, "sites": [["Mg", "1a", 0, 0, 0], ["Mg", "2g", 0, 0, 0.2094], ["Mg", "2g", 0, 0, 0.4173], ["Ag", "1d", 0.5, 0.5, 0.5], ["In", "2h", 0.5, 0.5, 0.1046], ["In", "2h", 0.5, 0.5, 0.313]], "relaxed_in": "r²SCAN", "starting_structure": "a guess, made by putting other elements into another crystal's structure, and relaxing or resizing it with learned potentials"}, "ground_state": {"method": "r²SCAN", "program": "our DFT code", "energy_above_hull_meV_per_atom": 10, "magnetic_order": "none"}, "notes_on_the_results": {"notes": ["Within 1.5 eV of the Fermi level the density of states, per eV and atom and averaged over about 0.1 eV, is highest (0.39) at the upper end of that range. Within 1.5 eV of the Fermi level it is lowest (0.29) at −0.80 eV.", "The remaining notes are on the crystal's structure and ground state.", "Learned potentials relaxed some other structures of this formula and put them higher, and DFT didn't calculate them, so one may still be lower."]}, "run_times": {"this_property": ["Our DFT code, r²SCAN single point with density of states (10 atoms, 363 k-points, 1,600-point k-mesh for the density of states): 17 s on 16 vCPUs (AMD EPYC)."]}}